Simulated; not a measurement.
{"property": "wetting of a surface by a metal: the energies of its first pseudomorphic layers", "metal": "Cu", "substrate": "Ta(110)", "series": ["Whole layers on Ta(110), by the metal", "Whole layers of Cu, by the substrate"], "slab": "The slab was cut from the bulk crystal, and its lowest 2 atoms are held. Its cell has 8 atoms.", "method": "Plane-wave PAW DFT, with a dipole correction, a 17×15 k-mesh and 0.15 eV of Gaussian smearing, from which the energies are extrapolated to none. r²SCAN+rVV10 (cutoff 450 eV) chose the structures. PBEsol (420 eV), rev-vdW-DF2 (420 eV) and RPBE (420 eV) relaxed those again wherever they give a value, with no wider search. Each of these has its own lattice constant. In the DFT code each final energy had a search for lower electronic states with collinear spins, which doesn't try every magnetic order. There is no spin–orbit, zero-point or thermal term, and no vibrations were calculated. The free atom is in each method's lowest state, which needn't be the real atom's.", "search": "Each layer has one atom in the face's smallest cell. It was relaxed from each deep hollow of the best stack so far. Each method then relaxed the best again from a shifted start with no symmetry, while the other places may be saddles. The buried layer began as the first, with its atom and the substrate's top one swapped. The face's smallest cell allows nothing with a longer period, such as a slightly denser or looser layer, a dislocation, a ripple, or an alloy or antiferromagnetic order within a layer, any of which could lie lower. The clean face is unreconstructed too, which favours wetting where the real one reconstructs.", "definitions": "A layer's energy is the best stack's with it less the best without it, for each atom, over the unstrained bulk metal. If the first is negative, a whole layer is lower than large islands on this bare surface, so the metal wets it in equilibrium. If it's positive, this pseudomorphic layer alone doesn't wet.", "known_errors": "This method missed our own mark against measurements. In r²SCAN+rVV10 the first layer's sign gave the observed growth in 29 of 35 pairs, and wrongly said 'wets' in 1 and 'does not wet' in 5, while guessing that metals alone are wetted gets 29. Most of the latter misses are cobalt's. Real growth needn't be in equilibrium, and no nitride or carbide was among those pairs. On twelve of their own faces, metals' layers, which should be zero, were within 0.04 eV of it (about 1% of their cohesive energies). The smallest cell can hold a layer that isn't stable. Growing a stack layer by layer can miss a lower one. ", "layers'_energies_over_the_bulk_metal_eV": {"layer 1": {"r²SCAN+rVV10": -0.15, "PBEsol": -0.14, "rev-vdW-DF2": -0.21, "RPBE": -0.28}, "layer 2": {"r²SCAN+rVV10": 0.2, "PBEsol": 0.2, "rev-vdW-DF2": 0.14, "RPBE": 0.12}, "layer 3": {"r²SCAN+rVV10": 0.43, "PBEsol": 0.4, "rev-vdW-DF2": 0.34, "RPBE": 0.32}}, "agreement_on_the_sign": {"layer 1": "all 4 methods agree", "layer 2": "all 4 methods agree", "layer 3": "all 4 methods agree"}, "first_layer's_change_of_the_surface_energy_J_per_m2": {"r²SCAN+rVV10": -0.31, "PBEsol": -0.3, "rev-vdW-DF2": -0.43, "RPBE": -0.57}, "first_layer's_binding_against_free_atoms_eV": {"r²SCAN+rVV10": 4.28, "PBEsol": 4.22, "rev-vdW-DF2": 3.81, "RPBE": 3.32}, "first_layer_buried_under_the_substrate's_top_layer_over_lying_on_it_eV": {"r²SCAN+rVV10": 0.97, "PBEsol": 0.93, "rev-vdW-DF2": 0.96, "RPBE": 1.03}, "free_atom's_unpaired_electrons": {"r²SCAN+rVV10": 1.0, "PBEsol": 1.0, "rev-vdW-DF2": 1.0, "RPBE": 1.0}, "bulk_metal_cohesive_energy_eV": {"r²SCAN+rVV10": 4.14, "PBEsol": 4.08, "rev-vdW-DF2": 3.6, "RPBE": 3.04}, "in_r²SCAN+rVV10": {"surface_cell_ang": [[2.853, 0.0], [1.902, 2.69]], "bulk_metal": "fcc, with a = 3.561 Å", "principal_strains_of_the_layers_percent": {"against its own fcc (111)": [30.8, 6.8], "against bcc (110) at the same volume per atom": [16.6, 16.6]}, "clean_slab": {"work_function_eV": 4.94}, "with 1 layer": {"neighbours_beneath_from_the_first_layer_up": ["2 Ta at 2.57 Å, and straight above Ta at a depth of 4.26 Å"], "bader_charges_from_the_first_layer_up_e": [-0.35], "Hirshfeld_moments_from_the_first_layer_up_muB": [0.0], "top_layer's_d_band_centre_within_-10_to_8_eV_of_the_Fermi_level_eV": -2.87, "work_function_eV": 3.74, "atoms_ang": ["Ta 0.000 0.000 2.000", "Ta 0.951 1.345 4.329", "Ta 0.000 0.000 6.642", "Ta 0.952 1.344 8.978", "Ta 0.001 -0.002 11.305", "Ta 0.953 1.343 13.645", "Ta 0.002 -0.002 15.968", "Ta 0.953 1.343 18.259", "Cu 1.904 2.687 20.230"]}, "with 2 layers": {"neighbours_beneath_from_the_first_layer_up": ["2 Ta at 2.62 Å, and straight above Ta at a depth of 4.33 Å", "2 Cu at 2.39 Å and 1 Cu at 2.52 Å"], "bader_charges_from_the_first_layer_up_e": [-0.31, -0.04], "Hirshfeld_moments_from_the_first_layer_up_muB": [0.0, 0.0], "top_layer's_d_band_centre_within_-10_to_8_eV_of_the_Fermi_level_eV": -2.14, "work_function_eV": 4.39, "atoms_ang": ["Ta 0.000 0.000 2.000", "Ta 0.951 1.345 4.329", "Ta 0.000 0.000 6.642", "Ta 0.951 1.345 8.978", "Ta 0.000 0.000 11.305", "Ta 0.952 1.344 13.638", "Ta 0.000 0.000 15.969", "Ta 0.948 1.347 18.253", "Cu 1.898 2.692 20.296", "Cu 3.215 3.779 21.966"]}, "with 3 layers": {"neighbours_beneath_from_the_first_layer_up": ["2 Ta at 2.63 Å, and straight above Ta at a depth of 4.31 Å", "2 Cu at 2.45 Å and 1 Cu at 2.56 Å", "2 Cu at 2.38 Å and 1 Cu at 2.51 Å"], "top_layer's_other_places_over_this_one_eV": {"2 Cu at 2.38 Å and 1 Cu at 2.52 Å, and straight above Cu at a depth of 3.41 Å": 0.01}, "bader_charges_from_the_first_layer_up_e": [-0.31, -0.01, -0.01], "Hirshfeld_moments_from_the_first_layer_up_muB": [0.0, 0.0, 0.0], "top_layer's_d_band_centre_within_-10_to_8_eV_of_the_Fermi_level_eV": -2.07, "work_function_eV": 4.69, "atoms_ang": ["Ta 0.000 0.000 2.000", "Ta 0.951 1.345 4.329", "Ta -0.001 0.001 6.642", "Ta 0.949 1.347 8.976", "Ta -0.003 0.002 11.304", "Ta 0.945 1.349 13.641", "Ta -0.007 0.006 15.963", "Ta 0.944 1.350 18.231", "Cu 1.899 2.692 20.278", "Cu 3.226 3.771 22.028", "Cu 4.541 4.858 23.692"]}, "with the buried layer": {"top_atoms_ang": ["Ta 0.952 1.345 13.649", "Ta 0.001 0.000 15.923", "Cu 0.951 1.345 17.991", "Ta 1.903 2.690 19.999"]}}, "run_times": ["r²SCAN+rVV10 relaxation of a bulk metal in the DFT code, 2 runs (1 atoms): 8 to 12 s each on 8 vCPUs (AMD EPYC).", "r²SCAN+rVV10 relaxation of a clean slab (8 atoms): 150 s on 16 vCPUs (AMD EPYC).", "r²SCAN+rVV10 relaxation of whole layers, with the search for lower states, in the DFT code, 9 runs (9 to 11 atoms): 246 to 336 s each on 8 vCPUs (AMD EPYC).", "r²SCAN+rVV10 relaxation of whole layers from a shifted start, with no symmetry, in the DFT code, 4 runs (9 to 11 atoms): 53 to 60 s each on 8 vCPUs (AMD EPYC).", "PBEsol relaxation of a bulk metal in the DFT code, 2 runs (1 atoms): 7 to 8 s each on 8 vCPUs (AMD EPYC).", "PBEsol relaxation of a clean slab (8 atoms): 16 s on 16 vCPUs (AMD EPYC).", "PBEsol relaxation of whole layers, with the search for lower states, in the DFT code, 4 runs (9 to 11 atoms): 118 to 149 s each on 8 vCPUs (AMD EPYC).", "PBEsol relaxation of whole layers from a shifted start, with no symmetry, in the DFT code, 4 runs (9 to 11 atoms): 36 to 74 s each on 8 vCPUs (AMD EPYC).", "rev-vdW-DF2 relaxation of a bulk metal in the DFT code, 2 runs (1 atoms): 8 to 11 s each on 8 vCPUs (AMD EPYC).", "rev-vdW-DF2 relaxation of a clean slab (8 atoms): 24 s on 16 vCPUs (AMD EPYC).", "rev-vdW-DF2 relaxation of whole layers, with the search for lower states, in the DFT code, 4 runs (9 to 11 atoms): 123 to 200 s each on 8 vCPUs (AMD EPYC).", "rev-vdW-DF2 relaxation of whole layers from a shifted start, with no symmetry, in the DFT code, 4 runs (9 to 11 atoms): 37 to 83 s each on 8 vCPUs (AMD EPYC).", "RPBE relaxation of a bulk metal in the DFT code, 2 runs (1 atoms): 6 to 9 s each on 8 vCPUs (AMD EPYC).", "RPBE relaxation of a clean slab (8 atoms): 25 s on 16 vCPUs (AMD EPYC).", "RPBE relaxation of whole layers, with the search for lower states, in the DFT code, 4 runs (9 to 11 atoms): 132 to 189 s each on 8 vCPUs (AMD EPYC).", "RPBE relaxation of whole layers from a shifted start, with no symmetry, in the DFT code, 4 runs (9 to 11 atoms): 40 to 61 s each on 8 vCPUs (AMD EPYC).", "r²SCAN+rVV10 single point of a clean slab, with the search for lower states, in the DFT code (8 atoms): 138 s on 16 vCPUs (AMD EPYC).", "r²SCAN+rVV10 states of a free atom in the DFT code (1 atoms): 31 s on 8 vCPUs (AMD EPYC).", "PBEsol single point of a clean slab, with the search for lower states, in the DFT code (8 atoms): 59 s on 16 vCPUs (AMD EPYC).", "PBEsol states of a free atom in the DFT code (1 atoms): 11 s on 8 vCPUs (AMD EPYC).", "rev-vdW-DF2 single point of a clean slab, with the search for lower states, in the DFT code (8 atoms): 64 s on 16 vCPUs (AMD EPYC).", "rev-vdW-DF2 states of a free atom in the DFT code (1 atoms): 23 s on 8 vCPUs (AMD EPYC).", "RPBE single point of a clean slab, with the search for lower states, in the DFT code (8 atoms): 56 s on 16 vCPUs (AMD EPYC).", "RPBE states of a free atom in the DFT code (1 atoms): 11 s on 8 vCPUs (AMD EPYC)."]}